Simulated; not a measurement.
{"property": "how strain changes a point defect's energies", "host": "crystalline InGaZnO4 with Ga and Zn ordered", "formula": "InGaZnO4", "defect": "Sn on a site of Ga", "symbol": "Sn_Ga", "method": "Plane-wave PAW DFT, in a supercell of 168 sites with one k-point away from Γ, Gaussian smearing of 0.01 eV and no symmetry, at 0 K and without vibrations, dispersion or spin–orbit coupling. Each charge starts from its own lowest site, structure and spin, which a search of many sites, rebonded shapes and random moves had found in r²SCAN and HSE06, without strain and with an older build. HSE06 relaxed the atoms to 0.005 eV/Å without strain, and to 0.01 at each strain of the series. DD-r²SCAN and r²SCAN each moved the atoms again, without strain. Each method has its own lattice and elastic constants, and its cutoff's middle is 510 eV in HSE06, 570 eV in DD-r²SCAN and 570 eV in r²SCAN. DD-r²SCAN is a dielectric-dependent global hybrid on r²SCAN, whose 24.7% of exact exchange is the inverse of r²SCAN's optical permittivity. Each relaxed cell was searched for lower electronic states. A strained one starts from the unstrained structure and magnetic order, so another form may come lower under strain. Dipoles come from the stress less the perfect supercell's, averaged over the defect's own symmetry. Charged formation energies have Kumagai and Oba's correction, with r²SCAN's static permittivity and its slope in the strain. Their dipoles take the band edge's own slope, in place of the program's estimated offset.", "known_error": "Against measurements, and as a share of their mean size, HSE06 missed the volumes of 12 dopants in Si, Ge, GaAs and diamond by 20% on average, the pressure shifts of 16 levels in Si, Ge, GaAs and InP by 19%, and the traceless dipoles of 6 defects in Si and diamond by 26%, with every clear sign right. Most of those levels' shifts are largely the band's own. No other host was checked, and so no oxide or nitride.", "definitions": "Strain and stress are positive in tension. The conventional cell's a lies along x and its b in the plane of x and y, and tensors are listed as xx, yy, zz, yz, xz and xy. The elastic dipole is minus the formation energy's slope in the strain, with the atoms' chemical potentials fixed. The relaxation volume is that energy's slope in the pressure, where 1 Å³ is 6.24 meV/GPa. It's the crystal's change of volume at a fixed number of sites. An atom's listed neighbours are only its nearest, and may leave out bonds that are over about a tenth longer. A charged defect's values depend on where its electrons go, and have the Fermi level tied to the valence band's top unless they name the conduction band. Where a strain splits either edge, dipoles and slopes take its mean, while the series takes the highest valence state and the lowest conduction one. Under biaxial strain the crystal is a film on the named plane with a free face, and under uniaxial stress a bar along the named direction with free sides, both by linear elasticity. The values hold only for the printed form and its copies under the host's symmetry. Any form on an unlike site or along an unlike bond wasn't strained, though it can lie close in energy and have slopes of the other sign.", "notes": [], "host_crystal": {"space_group": "P2/m", "a_b_c_Å": {"HSE06": [5.751, 3.292, 8.862], "DD-r²SCAN": [5.718, 3.272, 8.774], "r²SCAN": [5.758, 3.296, 8.828]}, "β_in_HSE06_degrees": 103.1, "volume_per_atom_Å3": {"HSE06": 11.67, "DD-r²SCAN": 11.42, "r²SCAN": 11.65}, "bulk_modulus_GPa": {"HSE06": 171, "DD-r²SCAN": 189, "r²SCAN": 176}, "elastic_constants_in_HSE06_GPa": {"C11": 278, "C12": 146, "C13": 133, "C15": 8, "C22": 283, "C23": 132, "C25": -10, "C33": 206, "C35": 2, "C44": 73, "C46": -11, "C55": 71, "C66": 66}, "band_gap_eV": {"HSE06": 3.03, "DD-r²SCAN": 4.2, "r²SCAN": 1.79}, "gap_under_pressure_meV_per_GPa": {"HSE06": 23.1, "DD-r²SCAN": 23.0, "r²SCAN": 19.7}, "dipole_to_add_per_unit_charge_for_the_conduction_band_in_HSE06_eV": [6.1, 8.3, 1.0, 0.0, 0.0, 0.0]}, "states": [{"charge": 1, "net_spin_μB": 0, "structure_in_HSE06": {"point_group_within_0.1_Å": "m", "in_words": "One Sn has 5 O at 1.96 to 2.12 Å, and lies on a site of Ga, which in the perfect crystal has 5 neighbours at a mean 1.95 Å.", "nearest_atoms_Å": ["Sn 0.00 0.00 0.00", "O -1.94 0.00 -0.26", "O 0.96 1.72 -0.18", "O 0.96 -1.72 -0.18", "O 0.01 0.00 2.01", "O -0.03 0.00 -2.12"]}, "Bader_charges_and_volumes_in_HSE06": "Sn +2.52 e and 11.3 Å³; the perfect host's Ga +1.99 e and 8.0 Å³; the perfect host's In +1.98 e and 11.6 Å³; the perfect host's O -1.33 e and 13.1 Å³; the perfect host's Zn +1.35 e and 9.8 Å³", "elastic_dipole_eV": {"HSE06": [8.2, 6.8, 12.7, 0.0, 0.2, 0.0], "DD-r²SCAN": [8.8, 7.5, 13.7, 0.0, 0.1, 0.0], "r²SCAN": [8.9, 7.6, 13.6, 0.0, -0.1, 0.0]}, "relaxation_volume_Å3": {"HSE06": 9.6, "DD-r²SCAN": 9.2, "r²SCAN": 9.8}, "relaxation_volume_with_the_Fermi_level_at_the_conduction_band_Å3": {"HSE06": 13.3, "DD-r²SCAN": 12.9, "r²SCAN": 13.0}, "slopes_of_the_formation_energy": {"meV_per_%_of_biaxial_strain": {"(0 0 1)": {"HSE06": 13, "DD-r²SCAN": 5, "r²SCAN": 3}}, "meV_per_%_of_strain_under_uniaxial_stress": {"[1 0 0]": {"HSE06": -4, "DD-r²SCAN": -7, "r²SCAN": -7}}}}], "agreement_of_the_methods": "Each of the defect's volumes and slopes has 3 methods. Of the 3 that aren't close to zero, they agree on every sign, and their range is a median 6% of the largest size.", "series_in_HSE06": {"hydrostatic_pressure": {"volume_change_%": [-1.5, 0.0, 1.5], "pressure_GPa": [2.68, 0.0, -2.45], "band_gap_eV": [3.092, 3.032, 2.974], "charge_+1": {"change_in_formation_energy_meV": [156, 0, -150], "the_same_at_the_conduction_band_meV": [216, 0, -209], "mean_distance_from_Sn_to_its_5_nearest_O_Å": [2.003, 2.011, 2.019]}}, "biaxial_strain_on_(0 0 1)": {"strain_%": [-2.0, -1.0, 0.0, 1.0, 2.0], "stress_GPa": [-5.47, -2.64, 0.0, 2.47, 4.77], "volume_change_per_unit_strain": 0.71, "band_gap_eV": [3.303, 3.166, 3.032, 2.904, 2.783], "rise_of_the_valence_top_beyond_its_mean_slope_meV": [0, 0, 0, -1, -5], "charge_+1": {"change_in_formation_energy_meV": [-12, -10, 0, 15, 33], "the_same_at_the_conduction_band_meV": [258, 124, 0, -114, -217], "mean_distance_from_Sn_to_its_5_nearest_O_Å": [2.01, 2.011, 2.011, 2.011, 2.012]}}, "uniaxial_stress_along_[1 0 0]": {"strain_%": [-1.0, 0.0, 1.0], "stress_GPa": [-1.73, 0.0, 1.7], "volume_change_per_unit_strain": 0.24, "band_gap_eV": [3.063, 3.032, 3.002], "charge_+1": {"change_in_formation_energy_meV": [4, 0, -4], "the_same_at_the_conduction_band_meV": [34, 0, -35], "mean_distance_from_Sn_to_its_5_nearest_O_Å": [2.011, 2.011, 2.011]}}}, "run_times": ["HSE06 relaxation and search for lower states of the perfect supercell, in the DFT code (168 atoms): 39 s on one H100.", "HSE06 relaxation and search for lower states, in the DFT code (168 atoms): 33 s on one H200.", "HSE06 relaxations and searches for lower states under strain of the perfect supercell, in the DFT code, 3 runs (168 atoms): 62 to 110 s each on one H200.", "HSE06 relaxations and searches for lower states under strain, in the DFT code (168 atoms): 233 s on one H200.", "DD-r²SCAN relaxation and search for lower states of the perfect supercell, in the DFT code (168 atoms): 48 s on one H200.", "DD-r²SCAN relaxation and search for lower states, in the DFT code (168 atoms): 45 s on one H200.", "r²SCAN relaxation and search for lower states of the perfect supercell, in the DFT code (168 atoms): 88 s on 16 vCPUs (AMD EPYC).", "r²SCAN relaxation and search for lower states, in the DFT code (168 atoms): 101 s on 16 vCPUs (AMD EPYC)."]}